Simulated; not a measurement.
{"property": "nucleation of a metal on a surface: a small cluster, flat against heaped", "metal": "Ag", "atoms": 5, "substrate": "α-cristobalite SiO₂(101) with 2.4 OSiMe₃ and 2.4 OH per nm²", "series": ["Ag clusters on α-cristobalite SiO₂(101) with 2.4 OSiMe₃ and 2.4 OH per nm², by the number of atoms", "Clusters of 5 atoms on α-cristobalite SiO₂(101) with 2.4 OSiMe₃ and 2.4 OH per nm², by the metal", "Clusters of 5 Ag atoms, by the substrate"], "slab": "The slab was cut from the bulk crystal, with two sheets of tetrahedra. Its lowest layers are held at the bulk's places, and their cut bonds are capped with H. Its top was annealed with the learned potential PET-MAD-S 1.6, and r²SCAN+rVV10 then chose among several forms. SiMe₃ took the place of H in half of the silanols. Its cell has 160 atoms. The groups are crowded, and this is one of several ways to place them.", "method": "Plane-wave PAW DFT, with a dipole correction, a 2×2 k-mesh and 0.03 eV of Gaussian smearing, from which the energies are extrapolated to none. r²SCAN+rVV10 (cutoff 570 eV) chose the structures. PBEsol (510 eV) and rev-vdW-DF2 (510 eV) relaxed those again wherever they give a value, with no wider search. All are on r²SCAN+rVV10's lattice. In the DFT code each final energy had a search for lower electronic states with collinear spins, which doesn't try every magnetic order. There is no spin–orbit, zero-point or thermal term, and no vibrations were calculated. The free atom is in each method's lowest state, which needn't be the real atom's.", "search": "The learned potentials PET-MAD-S v1.6.0 and PET-OMat-S v1.0.0 (with D3) and a third one relaxed 590 random, grown and altered starts, some of them as deep as the lone adatom, and any that split or came within 4.3 Å of its periodic image was dropped. r²SCAN+rVV10 at 450 eV on a 1×1 k-mesh shifted off Γ began to relax 33 of their low structures, and went on with 11, of which 7 had the full settings. A potential also chose some of the relaxations' steps, but every structure here ends on DFT's own forces (at most 0.06 eV/Å, or 0.08 in the other relaxed methods).", "definitions": "A cluster is heaped if an atom sits on top of others, or stands over 1.2 Å above one and clearly further from the slab, so an upright one counts. Any other is called flat, and can be tilted, puckered or even three-dimensional. Either may be a saddle. One under which a bond of the slab has parted counts apart, as reacted. Reactions, alloying and defects weren't searched for. But for their difference, the energies are of the lower of flat and heaped, and a positive binding is a gain.", "known_errors": "This method missed our own marks against measurements. In r²SCAN+rVV10, dimers' binding on metals had a median error of 47% (0.09 eV; always guessing the measured median gives 34%), too strong in 6 of 14, with the right sign in 10 of 11 changes over 0.1 eV. Lone atoms' binding, nearly all on metals, had a median error of 26% (0.53 eV; always guessing the measured median gives 15%), too strong in 21 of 26, with the right sign in 48 of 62 changes over 0.1 eV. Whether the flat cluster of six is the lower gave the observed wetting in 50 of 59 pairs, and wrongly said 'wets' in 9 and 'does not wet' in 0, while guessing that metals alone are wetted gets 50. No nitride, silica or passivated face was among these. A search of twice the effort from another seed, on 25 random pairs of this sort, ended over 0.1 eV lower for 8 of 129 structures and as much higher for 1 (by at most 1.2 eV, or 11% of that one's binding against free atoms). It found 6 forms that the first hadn't, and missed 3. With a denser mesh (and a metal one layer thicker) or a wider sheet, the binding per atom of 12 clusters of four against free atoms moved by at most 0.09 eV (2%). Heaped less flat moved by at most 0.11 eV (10% of its mean size), but for one case whose new search missed the lowest heap, by 2.0 eV.", "doubts": ["Some of these results are doubtful; see the notes after them."], "note": "Its flat form's atoms differ in height by 1.8 Å, so that form isn't a level layer.", "energies_eV": {"heaped less flat, for the whole cluster (positive if flat is lower)": {"r²SCAN+rVV10": 0.18}, "binding per atom, against lone adatoms": {"r²SCAN+rVV10": 1.22, "PBEsol": 1.36, "rev-vdW-DF2": 1.14}, "binding of the last atom, against a lone adatom": {"r²SCAN+rVV10": 1.43, "PBEsol": 1.62, "rev-vdW-DF2": 1.26}, "energy per atom over the bulk metal": {"r²SCAN+rVV10": 1.49, "PBEsol": 1.51, "rev-vdW-DF2": 1.32}, "binding per atom, against free atoms": {"r²SCAN+rVV10": 1.68, "PBEsol": 1.58, "rev-vdW-DF2": 1.44}, "binding against two clusters, of 3 and 2 atoms": {"r²SCAN+rVV10": 1.29, "PBEsol": 1.45, "rev-vdW-DF2": 1.24}}, "agreement_on_the_sign": {"binding per atom, against lone adatoms": "all 3 methods agree"}, "changes_of_form": ["In PBEsol the flat cluster became heaped.", "In rev-vdW-DF2 the flat cluster became heaped."], "structures_in_r²SCAN+rVV10": {"surface_cell_ang": [[12.86, 0.0], [-2.05, 12.69]], "flat": {"shape": "planar", "raised_atoms": 0, "distances_between_neighbours_ang": [2.66, 2.67, 2.67, 2.69, 2.71, 2.72, 2.77], "each_atom's_nearest_in_the_slab_ang": ["O 2.63, H 2.72, H 2.82, H 2.87", "H 2.43, H 2.55", "H 2.58, H 2.59, O 2.70, H 2.78", "H 2.76, H 2.82, H 2.95, H 2.96, H 3.05, H 3.13, C 3.14", "H 2.63, H 2.68, H 2.75"], "heights_over_the_clean_slab's_highest_atom_but_H_ang": [-1.99, -0.41, -2.22, -0.46, -0.98], "largest_move_of_a_slab_atom_but_H_ang": 2.05, "bader_charge_e": 0.18, "atoms'_Hirshfeld_moments_muB": [0.1, 0.2, 0.2, 0.1, 0.2], "moment_of_the_cell_muB": 1.0, "highest_filled_and_lowest_empty_level_on_the_mesh_from_the_vacuum_eV": [-3.55, -3.05], "binding_within_the_cluster_lifted_off_and_frozen_eV": 6.92, "binding_of_that_frozen_cluster_to_the_slab_eV": 1.49, "distance_to_its_periodic_image_ang": 8.7, "atoms_from_its_middle_ang": ["Ag 0.61 -1.69 -0.78", "Ag 0.20 0.43 0.80", "Ag -1.72 -0.21 -1.01", "Ag 2.60 -0.73 0.76", "Ag -1.70 2.21 0.23"], "nearest_slab_atoms_ang": ["H 1.88 2.08 0.21", "H 0.14 1.50 -1.51", "H -2.89 -2.15 0.25", "O 0.40 -2.86 -3.13", "H -0.48 4.45 1.05", "O -3.29 0.29 -3.15", "H -0.37 -3.16 1.28", "H -4.13 1.97 -1.05", "H 4.96 0.15 -0.38", "H -3.35 -0.12 1.25", "H 1.98 -3.91 0.28", "H 3.49 -1.01 -1.91", "H 1.01 -4.51 -1.07", "H 5.47 -0.21 1.29", "H 4.25 1.64 1.74", "H 5.56 -1.47 0.04", "C 5.68 -0.40 0.23", "O 1.36 -0.44 -3.61", "C 1.99 -4.56 -0.60", "O -1.20 -4.22 -1.55", "H -1.80 5.44 0.42", "H 2.73 -4.16 -1.30", "O -4.95 -0.83 -1.48", "O 0.67 1.79 -2.28", "C 2.13 3.15 0.19"]}, "heaped": {"shape": "planar", "raised_atoms": 3, "distances_between_neighbours_ang": [2.65, 2.65, 2.67, 2.67, 2.68, 2.73, 2.74], "each_atom's_nearest_in_the_slab_ang": ["H 2.67", "H 3.06, H 3.11, H 3.17, H 3.31", "O 2.47, H 2.55, H 2.66", "H 4.24", "H 2.48, O 2.54, H 2.81"], "heights_over_the_clean_slab's_highest_atom_but_H_ang": [0.77, 0.96, -1.45, 3.09, -1.51], "largest_move_of_a_slab_atom_but_H_ang": 0.44, "bader_charge_e": 0.06, "atoms'_Hirshfeld_moments_muB": [0.2, 0.3, 0.1, 0.2, 0.0], "moment_of_the_cell_muB": 1.0, "highest_filled_and_lowest_empty_level_on_the_mesh_from_the_vacuum_eV": [-3.77, -3.17], "binding_within_the_cluster_lifted_off_and_frozen_eV": 6.96, "binding_of_that_frozen_cluster_to_the_slab_eV": 1.28, "distance_to_its_periodic_image_ang": 10.0, "atoms_from_its_middle_ang": ["Ag -0.82 0.23 0.40", "Ag 1.72 -0.79 0.59", "Ag 0.61 -0.14 -1.83", "Ag 0.14 -0.60 2.72", "Ag -1.65 1.30 -1.88"], "nearest_slab_atoms_ang": ["O 2.13 0.05 -3.76", "H -0.47 3.43 -1.39", "O -1.83 3.03 -3.72", "H -0.12 -2.53 -1.31", "H 2.06 1.01 -3.73", "H -2.46 -1.70 -0.44", "H -4.37 0.66 -1.59", "H 0.59 -2.78 -2.92", "H -4.39 2.30 -2.27", "H 2.06 2.07 -0.47", "H 4.19 0.69 -0.59", "C -0.14 -3.18 -2.20", "H -2.17 3.92 -3.58", "C -4.84 1.64 -1.51", "H 2.02 -4.00 -0.17", "H -4.60 2.05 -0.53", "O -0.88 1.07 -5.12"]}}, "lone_adatom": {"binding_against_the_free_atom_eV": {"r²SCAN+rVV10": 0.46, "PBEsol": 0.22, "rev-vdW-DF2": 0.31}, "in_r²SCAN+rVV10": {"each_atom's_nearest_in_the_slab_ang": ["O 2.78, H 2.84, O 3.05, H 3.07, H 3.14"], "heights_over_the_clean_slab's_highest_atom_but_H_ang": [-1.72], "largest_move_of_a_slab_atom_but_H_ang": 0.07, "bader_charge_e": 0.07, "atoms'_Hirshfeld_moments_muB": [0.7], "moment_of_the_cell_muB": 1.0, "highest_filled_and_lowest_empty_level_on_the_mesh_from_the_vacuum_eV": [-3.98, -2.85]}}, "free_atom's_unpaired_electrons": {"r²SCAN+rVV10": 1.0, "PBEsol": 1.0, "rev-vdW-DF2": 1.0, "HSE06+D3(BJ)": 1.0}, "bulk_metal_cohesive_energy_eV": {"r²SCAN+rVV10": 3.17, "PBEsol": 3.09, "rev-vdW-DF2": 2.77}, "clean_slab_in_r²SCAN+rVV10": {"band_edges_from_the_vacuum_on_a_2x2_mesh_through_Gamma_eV": [-6.86, -0.93]}, "other_runs": "Those of the lone adatom, the clean slab and the other references are in this pair's record of two atoms, and each smaller cluster's in its own.", "notes_on_the_results": {"doubts": ["The lone adatom lies 1.7 Å below the slab's highest atom but H, and so in the surface or a hollow of it.", "Under the flat cluster of 4, a slab atom over 4.5 Å away moved by 0.6 Å, so its energy may include a change of the surface itself.", "An atom of the flat cluster of 4 lies 2.4 Å below the slab's highest atom but H, and so in the surface or a hollow of it.", "Under the heaped cluster of 4, a slab atom over 4.5 Å away moved by 1.0 Å, so its energy may include a change of the surface itself.", "An atom of the heaped cluster of 4 lies 2.1 Å below the slab's highest atom but H, and so in the surface or a hollow of it.", "Under the flat cluster, a slab atom over 4.5 Å away moved by 0.8 Å, so its energy may include a change of the surface itself.", "An atom of the flat cluster lies 2.2 Å below the slab's highest atom but H, and so in the surface or a hollow of it.", "Under the heaped cluster, a slab atom over 4.5 Å away moved by 0.4 Å, so its energy may include a change of the surface itself.", "An atom of the heaped cluster lies 1.5 Å below the slab's highest atom but H, and so in the surface or a hollow of it.", "The program questioned the state or energy of the flat cluster in r²SCAN+rVV10 (unconfirmed_state) and the flat cluster in rev-vdW-DF2 (unconfirmed_state)."]}, "run_times": ["relaxations with a learned potential, and not DFT, 5 runs (165 atoms): 1 to 39 s each on one shared H100.", "search for a cluster's structures on the learned potential PET-MAD-S v1.6.0 (165 atoms): 2,078 s on 8 vCPUs (Intel Xeon).", "search for a cluster's structures on the learned potential PET-OMat-S v1.0.0 (165 atoms): 1,981 s on 8 vCPUs (AMD EPYC).", "r²SCAN+rVV10 points of a first look at a cluster, in the DFT code, 5 runs (165 atoms): 12 to 19 s each on one H100.", "r²SCAN+rVV10 points of a first look at a cluster (first steps chosen on PET-MAD-S v1.6.0, corrected to them), in the DFT code, 15 runs (165 atoms): 22 to 53 s each on one H100.", "r²SCAN+rVV10 points of a first look at a cluster (first steps chosen on PET-OMat-S v1.0.0, corrected to them), in the DFT code, 13 runs (165 atoms): 20 to 45 s each on one H100.", "r²SCAN+rVV10 points that relax a cluster (first steps chosen on PET-MAD-S v1.6.0, corrected to them), in the DFT code, 7 runs (165 atoms): 28 to 70 s each on one H100.", "r²SCAN+rVV10 points that relax a cluster, in the DFT code, 2 runs (165 atoms): 17 to 25 s each on one H100.", "r²SCAN+rVV10 points that relax a cluster (first steps chosen on PET-OMat-S v1.0.0, corrected to them), in the DFT code, 2 runs (165 atoms): 36 to 45 s each on one H100.", "r²SCAN+rVV10 points that relax a cluster, with the search for lower states (first steps chosen on PET-MAD-S v1.6.0, corrected to them), in the DFT code, 5 runs (165 atoms): 32 to 57 s each on one H100.", "r²SCAN+rVV10 points that relax a cluster, with the search for lower states, in the DFT code (165 atoms): 46 s on one H100.", "search for a cluster's structures at the lone adatom's depth, on the learned potential PET-MAD-S v1.6.0, 2 runs (165 atoms): 510 to 639 s each on 16 vCPUs (AMD EPYC).", "search for a cluster's structures at the lone adatom's depth, on the learned potential PET-OMat-S v1.0.0, 2 runs (165 atoms): 442 to 838 s each on 16 vCPUs (AMD EPYC, Intel Xeon).", "r²SCAN+rVV10 points that relax a cluster, with the search for lower states (first steps chosen on PET-OMat-S v1.0.0, corrected to them), in the DFT code (165 atoms): 50 s on one H100.", "PBEsol points that relax a cluster, with the search for lower states (first steps chosen on PET-MAD-S v1.6.0, corrected to them), in the DFT code, 2 runs (165 atoms): 44 to 69 s each on one H100.", "rev-vdW-DF2 points that relax a cluster, with the search for lower states (first steps chosen on PET-MAD-S v1.6.0, corrected to them), in the DFT code, 2 runs (165 atoms): 40 to 75 s each on one H100.", "r²SCAN+rVV10 single points of a cluster lifted off its slab, with the search for lower states, in the DFT code, 2 runs (5 atoms): 14 to 15 s each on one H100."]}